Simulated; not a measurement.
{"series": "Adsorption of the compounds MMe3 on GaN(0001), with H on three in four of the top Ga atoms", "what_changes": "the central atom M", "about": "These values are gathered from the members' own records, and the series may have further members that aren't given here. A pair of members is compared in the methods that have both. The methods disagree on it if two put it in opposite orders, each by more than any stated margin, and it's otherwise too close to tell if one is within that margin. Signs are counted likewise. A percentage is null where the mean size is within the margin. Agreement between methods doesn't show that they're right.", "quantities": [{"quantity": "adsorption energy, in eV", "methods_and_checks": ["Plane-wave PAW DFT, with one adsorbate in a periodic slab's cell. A learned potential proposed the poses, r²SCAN+rVV10 relaxed the best, and the other functionals took its lowest structure, which they relaxed again on metals and left as it was elsewhere, so another form may be lower in them. Each value is for the lowest structure found in which the adsorbate stays whole, counted from the clean slab and the free adsorbate, and is negative for binding. A member that reacted in every start, or in effect in its lowest structure, is missing. Reactions weren't searched for and no barrier was calculated, so a member with no remark on a lower product may be only metastable too. Members can also differ in their cell, as each one's coverage shows, and unlike surfaces in their slab's thickness and in how fully they're ended."], "members": [{"member": "AlMe3", "note": "1.0 per nm²; Al bonded to the surface's H at 1.71 Å; counted from the monomer, though its vapour can be largely dimers; its class is unchecked against measurements", "r²SCAN+rVV10": -1.73, "rev-vdW-DF2": -1.29, "RPBE-D3": -1.21, "HSE06-D3": -1.85, "ωB97M-V": -1.68}, {"member": "GaMe3", "note": "1.0 per nm²; C bonded to the surface's Ga at 2.22 Å; the search also met a lower product of a reaction, at -2.03 eV in r²SCAN+rVV10; its class is unchecked against measurements", "r²SCAN+rVV10": -1.04, "rev-vdW-DF2": -0.86, "RPBE-D3": -0.85, "HSE06-D3": -1.14, "ωB97M-V": -1.04}], "agreement": {"margin": 0.05, "all methods": {"on_each_member's_sign": {"agree": 2, "disagree": 0}, "on_each_pair's_order": {"agree": 1, "disagree": 0}}, "rev-vdW-DF2 against r²SCAN+rVV10": {"on_each_member's_sign": {"agree": 2, "disagree": 0}, "on_each_pair's_order": {"agree": 1, "disagree": 0}, "mean_difference": 0.31, "mean_absolute_difference_as_percent_of_the_mean_size": 22.4, "mean_absolute_difference_in_changes_between_members_as_percent_of_their_mean_size": 37.7}, "RPBE-D3 against r²SCAN+rVV10": {"on_each_member's_sign": {"agree": 2, "disagree": 0}, "on_each_pair's_order": {"agree": 1, "disagree": 0}, "mean_difference": 0.355, "mean_absolute_difference_as_percent_of_the_mean_size": 25.6, "mean_absolute_difference_in_changes_between_members_as_percent_of_their_mean_size": 47.8}, "HSE06-D3 against r²SCAN+rVV10": {"on_each_member's_sign": {"agree": 2, "disagree": 0}, "on_each_pair's_order": {"agree": 1, "disagree": 0}, "mean_difference": -0.11, "mean_absolute_difference_as_percent_of_the_mean_size": 7.9, "mean_absolute_difference_in_changes_between_members_as_percent_of_their_mean_size": 2.9}, "ωB97M-V against r²SCAN+rVV10": {"on_each_member's_sign": {"agree": 2, "disagree": 0}, "on_each_pair's_order": {"agree": 1, "disagree": 0}, "mean_difference": 0.025, "mean_absolute_difference_as_percent_of_the_mean_size": 1.8, "mean_absolute_difference_in_changes_between_members_as_percent_of_their_mean_size": 7.2}}}]}